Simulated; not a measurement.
{"formula": "FrCl4", "space_group": "P1", "property": "orbital make-up of the electronic states", "method": {"name": "r²SCAN+rVV10, with Löwdin's projections of the states", "program": "our DFT code", "known_error": "In our tests on 61 crystals, our DFT code and VASP agreed within 0.05 eV on a centre and 1 point on a share nine times in ten, but another choice of orbitals often changes a share by 10 to 60% of itself, and typically moves a centre by 0.1 eV, or by 0.3 for an early metal's d and 0.7 for a metal's p."}, "notes": ["Our DFT code projects the states on free atoms' orbitals, made orthogonal by Löwdin's method, and our own script averages over energy, so counts and shares are approximate.", "A shell's centre is the mean energy of the middle 80% of its filled states, over all its element's atoms, and its marks are the means around their 10% and 90% points. Its count includes its share of the bonds, so a formally empty shell has one too.", "Energies are from the valence-band top, and states are counted down to −17 eV. A shell may have gaps between its marks, so its centre is a mean and needn't be a level. Weight in a distant band can pull a mark far out, and the centre too.", "The shares of the highest filled and the lowest empty state are means over any states that are degenerate with them. Those within 0.3 eV can differ, since a flatter band nearby can outweigh that state.", "The rest of the states lies in shells that aren't named, such as most elements' outer s, or in no orbital, as between the atoms. Most metals' empty p shells aren't projected on, so their neighbours' counts and shares take in part of that weight.", "The values leave out spin–orbit coupling.", "The remaining notes are on the crystal's structure and ground state.", "Nearly all the compounds of Fr from which the hull is built are copies of like elements' compounds, so a missing competing phase is likelier than usual.", "DFT overbinds the Cl₃⁻ ion. In our test of the free ion, Cl⁻ and Cl₂ bind by 1.07 eV in CCSD(T), but by 1.50 in r²SCAN and 1.29 in HSE06. So a crystal that holds it can seem more stable than it is, by about that difference for each ion. In our tests on three salts of Br₃⁻ and I₃⁻, which are measured from the solid halogens, r²SCAN and HSE06 differed by under 0.1 eV, against 0.6 to 0.7 for those of F₃⁻.", "The gap of a halide in r²SCAN+rVV10 is typically 25 to 35% too narrow, by our tests."], "caution": "The crystal's structure or ground state is in some doubt; see the notes after the results.", "structure": {"cell": {"a": 5.441, "b": 6.985, "c": 9.313, "alpha": 94.45, "beta": 91.87, "gamma": 105.21}, "sites": [["Fr", "1a", 0, 0, 0], ["Fr", "1a", 0.523, 0.5825, 0.4972], ["Cl", "1a", 0.1094, 0.8123, 0.3234], ["Cl", "1a", 0.3312, 0.6082, 0.1182], ["Cl", "1a", 0.5118, 0.0699, 0.3206], ["Cl", "1a", 0.5222, 0.4712, 0.9707], ["Cl", "1a", 0.4902, 0.9835, 0.7528], ["Cl", "1a", 0.7773, 0.2922, 0.7428], ["Cl", "1a", 0.8751, 0.2949, 0.3095], ["Cl", "1a", 1.0467, 0.6034, 0.7378]], "relaxed_in": "r²SCAN+rVV10", "starting_structure": "a guess, made by putting other elements into another crystal's structure, with its cell estimated from like compounds, by learned potentials and a fit to DFT's volumes"}, "values": {"filled_shells": {"Cl 3p": {"electrons_per_atom": 5.2, "centre_eV": -1.86, "lower_mark_eV": -5.0, "upper_mark_eV": -0.3}}, "shares_within_0.3_eV_of_the_valence_band_top_percent": {"Cl 3p": 98, "the rest": 2}, "shares_within_0.3_eV_of_the_conduction_band_bottom_percent": {"Cl 3p": 93, "the rest": 7}, "shares_of_the_highest_filled_state_percent": {"Cl 3p": 94, "the rest": 6}, "shares_of_the_lowest_empty_state_percent": {"Cl 3p": 93, "the rest": 7}}, "ground_state": {"method": "r²SCAN+rVV10", "program": "our DFT code", "energy_above_hull_meV_per_atom": 23, "magnetic_order": "none"}, "notes_on_the_results": {"notes": ["The remaining notes are on the crystal's structure and ground state.", "The crystal's relaxation moved far from the starting structure.", "Another structure of this formula, one built by analogy with a form of CsI₄, in space group P2_1/c, lies 8 meV per atom below the crystal."]}, "run_times": {"this_property": ["Our DFT code, r²SCAN+rVV10 single point with density of states (10 atoms, 60 k-points, 594-point k-mesh for the density of states): 1.7 min on 16 vCPUs (Intel Xeon)."]}}